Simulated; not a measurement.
{"series": "Reactions with BH3 in the gas: exchange of ligands, by its B–H, at a precursor's CH3", "what_changes": "the precursor, which may be a fragment of one or the product of its earlier exchanges, and may never have been made", "about": "These values are gathered from the members' own records, and the series may have further members that aren't given here. A pair of members is compared in the methods that have both. The methods disagree on it if two put it in opposite orders, each by more than any stated margin, and it's otherwise too close to tell if one is within that margin. Signs are counted likewise. A percentage is null where the mean size is within the margin. Agreement between methods doesn't show that they're right.", "quantities": [{"quantity": "the reaction's enthalpy at 298 K, in kJ/mol", "methods_and_checks": ["Single points in def2-TZVPD in PySCF, on ωB97X-D3(BJ) structures (or in a few cases ωB97X-V's) that the learned potential OrbMol-v2 proposed, with harmonic thermal terms. Each is one reaction of free molecules in the gas, which was listed by rule, and the pair may react faster in another way. Against measurements on small molecules, ωB97M-V missed three of our five marks. Its reaction enthalpies are off by 7 kJ/mol on average (8%) in 27 cases with no transition metal, which passed, and by 20 (24%) in 14 with one, which missed. Its 16 rates of abstraction are off threefold on average, which passed. Its 12 other rates are off twentyfold, and their changes between like cases by 106%, which missed. The worst are its only two of transition metals: Ti(NMe2)4 with NH3 is ten million times too slow, for no known reason, and Fe(CO)4 with H2, which changes spin, 20,000 times too fast. Its 20 activation energies are off by 7 kJ/mol (42%), which missed. In that order CCSD(T), which lacks that Ti case, is off by 6%, 16%, elevenfold, eightfold and 21%. Four more cases have no calculated rate. Nearly all the rates are of silanes and germanes, and none is of Mo, W, Ru, Rh or Ir, nor of an exchange between centres, a silylation, an addition to an oxo or a transfer of O."], "members": [{"member": "Al(CH3)2Cl + BH3 → AlH(CH3)Cl + BH2CH3", "note": "Its own record has doubts.", "ωB97M-V": -7.6, "PW6B95-D3(BJ)": -9.2, "PBE0-D3(BJ)": -10.2, "r²SCAN-D4": -9.0}, {"member": "Al(CH3)3 + BH3 → AlH(CH3)2 + BH2CH3", "note": "Its own record has doubts.", "ωB97M-V": -12.3, "PW6B95-D3(BJ)": -13.9, "PBE0-D3(BJ)": -15.1, "r²SCAN-D4": -13.8}, {"member": "Al(CH3CH(CH3)O)(CH3)2 + BH3 → AlH(CH3CH(CH3)O)(CH3) + BH2CH3", "note": "Its own record has doubts.", "ωB97M-V": -11.4, "PW6B95-D3(BJ)": -13.3, "PBE0-D3(BJ)": -14.4, "r²SCAN-D4": -13.0}, {"member": "AlH(CH3)2 + BH3 → AlH2(CH3) + BH2CH3", "note": "Its own record has doubts.", "ωB97M-V": -11.8, "PW6B95-D3(BJ)": -13.2, "PBE0-D3(BJ)": -14.4, "r²SCAN-D4": -13.0}, {"member": "AlH(CH3)Cl + BH3 → AlH2Cl + BH2CH3", "note": "Its own record has doubts.", "ωB97M-V": -6.5, "PW6B95-D3(BJ)": -7.8, "PBE0-D3(BJ)": -8.8, "r²SCAN-D4": -7.5}, {"member": "AlH(CH3CH(CH3)O)(CH3) + BH3 → AlH2(CH3CH(CH3)O) + BH2CH3", "note": "Its own record has doubts.", "ωB97M-V": -8.7, "PW6B95-D3(BJ)": -10.2, "PBE0-D3(BJ)": -11.4, "r²SCAN-D4": -10.0}, {"member": "AlH2(CH3) + BH3 → AlH3 + BH2CH3", "note": "Its own record has doubts.", "ωB97M-V": -11.7, "PW6B95-D3(BJ)": -12.8, "PBE0-D3(BJ)": -14.1, "r²SCAN-D4": -12.6}, {"member": "B(CH3)3 + BH3 → BH(CH3)2 + BH2CH3", "ωB97M-V": -3.8, "PW6B95-D3(BJ)": -6.6, "PBE0-D3(BJ)": -5.7, "r²SCAN-D4": -5.7}, {"member": "BH(CH3)2 + BH3 → BH2CH3 + BH2CH3", "note": "Its own record has doubts.", "ωB97M-V": -0.6, "PW6B95-D3(BJ)": -1.9, "PBE0-D3(BJ)": -1.5, "r²SCAN-D4": -1.5}, {"member": "Ga(CH3)3 + BH3 → GaH(CH3)2 + BH2CH3", "ωB97M-V": -24.5, "PW6B95-D3(BJ)": -25.6, "PBE0-D3(BJ)": -27.1, "r²SCAN-D4": -27.0}, {"member": "GaH(CH3)2 + BH3 → GaH2(CH3) + BH2CH3", "ωB97M-V": -24.2, "PW6B95-D3(BJ)": -24.8, "PBE0-D3(BJ)": -26.5, "r²SCAN-D4": -26.4}, {"member": "GaH2(CH3) + BH3 → GaH3 + BH2CH3", "note": "Its own record has doubts.", "ωB97M-V": -24.2, "PW6B95-D3(BJ)": -24.3, "PBE0-D3(BJ)": -26.1, "r²SCAN-D4": -26.0}, {"member": "In(CH3)3 + BH3 → InH(CH3)2 + BH2CH3", "ωB97M-V": -37.7, "PW6B95-D3(BJ)": -37.9, "PBE0-D3(BJ)": -40.4, "r²SCAN-D4": -40.8}, {"member": "InH(CH3)2 + BH3 → InH2(CH3) + BH2CH3", "ωB97M-V": -37.1, "PW6B95-D3(BJ)": -37.1, "PBE0-D3(BJ)": -39.6, "r²SCAN-D4": -40.0}, {"member": "InH2(CH3) + BH3 → InH3 + BH2CH3", "ωB97M-V": -37.2, "PW6B95-D3(BJ)": -36.9, "PBE0-D3(BJ)": -39.5, "r²SCAN-D4": -39.8}, {"member": "Nb(CH3)3Cl2 + BH3 → NbH(CH3)2Cl2 + BH2CH3", "note": "Its own record has doubts.", "ωB97M-V": -25.3, "PW6B95-D3(BJ)": -25.0, "PBE0-D3(BJ)": -27.8, "r²SCAN-D4": -25.5}, {"member": "Pt(CH3)2(CO)2 + BH3 → PtH(CH3)(CO)2 + BH2CH3", "note": "Its own record has doubts.", "ωB97M-V": -59.6, "PW6B95-D3(BJ)": -58.6, "PBE0-D3(BJ)": -60.9, "r²SCAN-D4": -59.0}, {"member": "Pt(CH3)2(cod) + BH3 → PtH(CH3)(cod) + BH2CH3 (cod is 1,5-cyclooctadiene, C8H12)", "note": "Its own record has doubts.", "ωB97M-V": -52.6, "PW6B95-D3(BJ)": -52.7, "PBE0-D3(BJ)": -54.9, "r²SCAN-D4": -53.7}, {"member": "Pt(CH3)3Cp + BH3 → PtH(CH3)2Cp + BH2CH3 (Cp is cyclopentadienyl, C5H5)", "note": "Its own record has doubts.", "ωB97M-V": -71.8, "PW6B95-D3(BJ)": -70.4, "PBE0-D3(BJ)": -74.2, "r²SCAN-D4": -72.4}, {"member": "Pt(MeCp)(CH3)3 + BH3 → PtH(MeCp)(CH3)2 + BH2CH3 (MeCp is methylcyclopentadienyl, C6H7)", "ωB97M-V": -71.5, "PW6B95-D3(BJ)": -70.0, "PBE0-D3(BJ)": -74.0, "r²SCAN-D4": -72.2}, {"member": "PtH(CH3)(CO)2 + BH3 → PtH2(CO)2 + BH2CH3", "note": "Its own record has doubts.", "ωB97M-V": -67.0, "PW6B95-D3(BJ)": -65.1, "PBE0-D3(BJ)": -67.2, "r²SCAN-D4": -66.3}, {"member": "PtH(CH3)(cod) + BH3 → PtH2(cod) + BH2CH3 (cod is 1,5-cyclooctadiene, C8H12)", "note": "Its own record has doubts.", "ωB97M-V": -58.1, "PW6B95-D3(BJ)": -57.4, "PBE0-D3(BJ)": -59.2, "r²SCAN-D4": -58.7}, {"member": "PtH(CH3)2Cp + BH3 → PtH2(CH3)Cp + BH2CH3 (Cp is cyclopentadienyl, C5H5)", "note": "Its own record has doubts.", "ωB97M-V": -78.9, "PW6B95-D3(BJ)": -76.9, "PBE0-D3(BJ)": -80.5, "r²SCAN-D4": -79.2}, {"member": "PtH(MeCp)(CH3)2 + BH3 → PtH2(MeCp)(CH3) + BH2CH3 (MeCp is methylcyclopentadienyl, C6H7)", "note": "Its own record has doubts.", "ωB97M-V": -78.9, "PW6B95-D3(BJ)": -77.1, "PBE0-D3(BJ)": -80.6, "r²SCAN-D4": -79.4}, {"member": "PtH2(CH3)Cp + BH3 → PtH3Cp + BH2CH3 (Cp is cyclopentadienyl, C5H5)", "note": "Its own record has doubts.", "ωB97M-V": -85.2, "PW6B95-D3(BJ)": -82.5, "PBE0-D3(BJ)": -85.9, "r²SCAN-D4": -85.1}, {"member": "PtH2(MeCp)(CH3) + BH3 → PtH3(MeCp) + BH2CH3 (MeCp is methylcyclopentadienyl, C6H7)", "note": "Its own record has doubts.", "ωB97M-V": -81.3, "PW6B95-D3(BJ)": -78.6, "PBE0-D3(BJ)": -82.5, "r²SCAN-D4": -81.8}, {"member": "Ru(CH3)Cp(CO)2 + BH3 → RuHCp(CO)2 + BH2CH3 (Cp is cyclopentadienyl, C5H5)", "ωB97M-V": -85.7, "PW6B95-D3(BJ)": -84.3, "PBE0-D3(BJ)": -88.2, "r²SCAN-D4": -86.5}, {"member": "Si(CH3)3(N(CH3)2) + BH3 → SiH(CH3)2(N(CH3)2) + BH2CH3", "ωB97M-V": -8.2, "PW6B95-D3(BJ)": -12.2, "PBE0-D3(BJ)": -12.2, "r²SCAN-D4": -11.8}, {"member": "Si(CH3)4 + BH3 → SiH(CH3)3 + BH2CH3", "ωB97M-V": -9.2, "PW6B95-D3(BJ)": -12.9, "PBE0-D3(BJ)": -12.7, "r²SCAN-D4": -12.6}, {"member": "SiCl(CH3)3 + BH3 → SiHCl(CH3)2 + BH2CH3", "ωB97M-V": -2.9, "PW6B95-D3(BJ)": -6.6, "PBE0-D3(BJ)": -6.3, "r²SCAN-D4": -6.2}, {"member": "SiH(CH3)2(N(CH3)2) + BH3 → SiH2(CH3)(N(CH3)2) + BH2CH3", "note": "Its own record has doubts.", "ωB97M-V": -8.2, "PW6B95-D3(BJ)": -11.7, "PBE0-D3(BJ)": -11.7, "r²SCAN-D4": -11.4}, {"member": "SiH(CH3)3 + BH3 → SiH2(CH3)2 + BH2CH3", "ωB97M-V": -10.7, "PW6B95-D3(BJ)": -13.8, "PBE0-D3(BJ)": -13.8, "r²SCAN-D4": -13.8}, {"member": "SiH2(CH3)(N(CH3)2) + BH3 → SiH3N(CH3)2 + BH2CH3", "ωB97M-V": -8.9, "PW6B95-D3(BJ)": -11.6, "PBE0-D3(BJ)": -11.6, "r²SCAN-D4": -11.8}, {"member": "SiH2(CH3)2 + BH3 → SiH3CH3 + BH2CH3", "ωB97M-V": -12.8, "PW6B95-D3(BJ)": -15.2, "PBE0-D3(BJ)": -15.5, "r²SCAN-D4": -15.6}, {"member": "SiH2ClCH3 + BH3 → SiH3Cl + BH2CH3", "ωB97M-V": -3.7, "PW6B95-D3(BJ)": -5.9, "PBE0-D3(BJ)": -6.1, "r²SCAN-D4": -6.1}, {"member": "SiHCl(CH3)2 + BH3 → SiH2ClCH3 + BH2CH3", "ωB97M-V": -3.2, "PW6B95-D3(BJ)": -6.2, "PBE0-D3(BJ)": -6.1, "r²SCAN-D4": -6.0}, {"member": "Sn(CH3)4 + BH3 → SnH(CH3)3 + BH2CH3", "ωB97M-V": -31.7, "PW6B95-D3(BJ)": -33.5, "PBE0-D3(BJ)": -35.0, "r²SCAN-D4": -35.6}, {"member": "SnH(CH3)3 + BH3 → SnH2(CH3)2 + BH2CH3", "ωB97M-V": -32.9, "PW6B95-D3(BJ)": -34.3, "PBE0-D3(BJ)": -36.0, "r²SCAN-D4": -36.6}, {"member": "SnH2(CH3)2 + BH3 → SnH3(CH3) + BH2CH3", "ωB97M-V": -34.1, "PW6B95-D3(BJ)": -35.0, "PBE0-D3(BJ)": -36.9, "r²SCAN-D4": -37.5}, {"member": "SnH3(CH3) + BH3 → SnH4 + BH2CH3", "ωB97M-V": -35.1, "PW6B95-D3(BJ)": -35.6, "PBE0-D3(BJ)": -37.6, "r²SCAN-D4": -38.4}, {"member": "Ta(CH3)3Cl2 + BH3 → TaH(CH3)2Cl2 + BH2CH3", "ωB97M-V": -19.6, "PW6B95-D3(BJ)": -20.4, "PBE0-D3(BJ)": -22.6, "r²SCAN-D4": -20.9}, {"member": "TaH(CH3)2Cl2 + BH3 → TaH2(CH3)Cl2 + BH2CH3", "note": "Its own record has doubts.", "ωB97M-V": -8.0, "PW6B95-D3(BJ)": -8.5, "PBE0-D3(BJ)": -9.5, "r²SCAN-D4": -7.8}, {"member": "TaH2(CH3)Cl2 + BH3 → TaH3Cl2 + BH2CH3", "note": "Its own record has doubts.", "ωB97M-V": -20.2, "PW6B95-D3(BJ)": -14.6, "PBE0-D3(BJ)": -18.6, "r²SCAN-D4": -10.8}, {"member": "Ti(CH3)2Cp2 + BH3 → TiH(CH3)Cp2 + BH2CH3 (Cp is cyclopentadienyl, C5H5)", "note": "Its own record has doubts.", "ωB97M-V": -48.1, "PW6B95-D3(BJ)": -45.2, "PBE0-D3(BJ)": -50.8, "r²SCAN-D4": -46.7}, {"member": "Ti(CH3)Cl3 + BH3 → TiHCl3 + BH2CH3", "note": "Its own record has doubts.", "ωB97M-V": 1.5, "PW6B95-D3(BJ)": 4.4, "PBE0-D3(BJ)": 3.7, "r²SCAN-D4": 7.6}, {"member": "W(CH3)6 + BH3 → WH(CH3)5 + BH2CH3", "note": "Its own record has doubts.", "ωB97M-V": -58.8, "PW6B95-D3(BJ)": -60.3, "PBE0-D3(BJ)": -67.2, "r²SCAN-D4": -63.7}, {"member": "WH(CH3)5 + BH3 → WH2(CH3)4 + BH2CH3", "ωB97M-V": -64.3, "PW6B95-D3(BJ)": -64.5, "PBE0-D3(BJ)": -69.8, "r²SCAN-D4": -66.6}, {"member": "Zn(CH3)2 + BH3 → ZnH(CH3) + BH2CH3", "ωB97M-V": -30.1, "PW6B95-D3(BJ)": -29.5, "PBE0-D3(BJ)": -31.6, "r²SCAN-D4": -31.5}], "agreement": {"margin": 4.0, "all methods": {"on_each_member's_sign": {"agree": 42, "disagree": 0, "too_close_to_tell": 6}, "on_each_pair's_order": {"agree": 959, "disagree": 1, "too_close_to_tell": 168}}, "PW6B95-D3(BJ) against ωB97M-V": {"on_each_member's_sign": {"agree": 42, "disagree": 0, "too_close_to_tell": 6}, "on_each_pair's_order": {"agree": 968, "disagree": 0, "too_close_to_tell": 160}, "mean_difference": -0.475, "mean_absolute_difference_as_percent_of_the_mean_size": 5.4, "mean_absolute_difference_in_changes_between_members_as_percent_of_their_mean_size": 7.8}, "PBE0-D3(BJ) against ωB97M-V": {"on_each_member's_sign": {"agree": 42, "disagree": 0, "too_close_to_tell": 6}, "on_each_pair's_order": {"agree": 981, "disagree": 0, "too_close_to_tell": 147}, "mean_difference": -2.38, "mean_absolute_difference_as_percent_of_the_mean_size": 8.0, "mean_absolute_difference_in_changes_between_members_as_percent_of_their_mean_size": 4.9}, "r²SCAN-D4 against ωB97M-V": {"on_each_member's_sign": {"agree": 42, "disagree": 0, "too_close_to_tell": 6}, "on_each_pair's_order": {"agree": 968, "disagree": 1, "too_close_to_tell": 159}, "mean_difference": -1.36, "mean_absolute_difference_as_percent_of_the_mean_size": 6.7, "mean_absolute_difference_in_changes_between_members_as_percent_of_their_mean_size": 7.5}}}, {"quantity": "the enthalpy of the fastest path's highest saddle over the free reactants at 298 K, in kJ/mol", "methods_and_checks": ["Single points in def2-TZVPD in PySCF, on ωB97X-D3(BJ) structures (or in a few cases ωB97X-V's) that the learned potential OrbMol-v2 proposed, with harmonic thermal terms. Each is one reaction of free molecules in the gas, which was listed by rule, and the pair may react faster in another way. Against measurements on small molecules, ωB97M-V missed three of our five marks. Its reaction enthalpies are off by 7 kJ/mol on average (8%) in 27 cases with no transition metal, which passed, and by 20 (24%) in 14 with one, which missed. Its 16 rates of abstraction are off threefold on average, which passed. Its 12 other rates are off twentyfold, and their changes between like cases by 106%, which missed. The worst are its only two of transition metals: Ti(NMe2)4 with NH3 is ten million times too slow, for no known reason, and Fe(CO)4 with H2, which changes spin, 20,000 times too fast. Its 20 activation energies are off by 7 kJ/mol (42%), which missed. In that order CCSD(T), which lacks that Ti case, is off by 6%, 16%, elevenfold, eightfold and 21%. Four more cases have no calculated rate. Nearly all the rates are of silanes and germanes, and none is of Mo, W, Ru, Rh or Ir, nor of an exchange between centres, a silylation, an addition to an oxo or a transfer of O."], "members": [{"member": "Nb(CH3)3Cl2 + BH3 → NbH(CH3)2Cl2 + BH2CH3", "note": "Its own record has doubts.", "ωB97M-V": 18.0, "PW6B95-D3(BJ)": 16.0, "PBE0-D3(BJ)": 15.3, "r²SCAN-D4": 17.9}, {"member": "Pt(CH3)2(CO)2 + BH3 → PtH(CH3)(CO)2 + BH2CH3", "note": "Its own record has doubts.", "ωB97M-V": 2.9, "PW6B95-D3(BJ)": -1.0, "PBE0-D3(BJ)": -6.9, "r²SCAN-D4": -5.4}, {"member": "Pt(CH3)2(cod) + BH3 → PtH(CH3)(cod) + BH2CH3 (cod is 1,5-cyclooctadiene, C8H12)", "note": "Its own record has doubts.", "ωB97M-V": -13.7, "PW6B95-D3(BJ)": -17.9, "PBE0-D3(BJ)": -22.3, "r²SCAN-D4": -19.6}, {"member": "Pt(CH3)3Cp + BH3 → PtH(CH3)2Cp + BH2CH3 (Cp is cyclopentadienyl, C5H5)", "note": "Its own record has doubts.", "ωB97M-V": 62.1, "PBE0-D3(BJ)": 45.3, "r²SCAN-D4": 41.0}, {"member": "Pt(MeCp)(CH3)3 + BH3 → PtH(MeCp)(CH3)2 + BH2CH3 (MeCp is methylcyclopentadienyl, C6H7)", "ωB97M-V": 63.1, "PW6B95-D3(BJ)": 53.2, "PBE0-D3(BJ)": 45.5, "r²SCAN-D4": 41.4}, {"member": "PtH(CH3)(CO)2 + BH3 → PtH2(CO)2 + BH2CH3", "note": "Its own record has doubts.", "ωB97M-V": -0.6, "PW6B95-D3(BJ)": -3.6, "PBE0-D3(BJ)": -10.1, "r²SCAN-D4": -8.6}, {"member": "PtH(CH3)(cod) + BH3 → PtH2(cod) + BH2CH3 (cod is 1,5-cyclooctadiene, C8H12)", "note": "Its own record has doubts.", "ωB97M-V": -20.8, "PW6B95-D3(BJ)": -24.1, "PBE0-D3(BJ)": -28.8, "r²SCAN-D4": -27.2}, {"member": "PtH(CH3)2Cp + BH3 → PtH2(CH3)Cp + BH2CH3 (Cp is cyclopentadienyl, C5H5)", "note": "Its own record has doubts.", "ωB97M-V": 65.2, "PW6B95-D3(BJ)": 56.1, "PBE0-D3(BJ)": 49.2, "r²SCAN-D4": 45.6}, {"member": "PtH(MeCp)(CH3)2 + BH3 → PtH2(MeCp)(CH3) + BH2CH3 (MeCp is methylcyclopentadienyl, C6H7)", "note": "Its own record has doubts.", "ωB97M-V": 68.5, "PW6B95-D3(BJ)": 58.4, "PBE0-D3(BJ)": 53.4, "r²SCAN-D4": 48.3}, {"member": "PtH2(CH3)Cp + BH3 → PtH3Cp + BH2CH3 (Cp is cyclopentadienyl, C5H5)", "note": "Its own record has doubts.", "ωB97M-V": 66.1, "PW6B95-D3(BJ)": 56.6, "PBE0-D3(BJ)": 50.5, "r²SCAN-D4": 45.7}, {"member": "PtH2(MeCp)(CH3) + BH3 → PtH3(MeCp) + BH2CH3 (MeCp is methylcyclopentadienyl, C6H7)", "note": "Its own record has doubts.", "ωB97M-V": 65.8, "PBE0-D3(BJ)": 47.3, "r²SCAN-D4": 41.0}, {"member": "Ru(CH3)Cp(CO)2 + BH3 → RuHCp(CO)2 + BH2CH3 (Cp is cyclopentadienyl, C5H5)", "ωB97M-V": 74.7, "PW6B95-D3(BJ)": 68.0, "PBE0-D3(BJ)": 68.8, "r²SCAN-D4": 73.5}, {"member": "Si(CH3)3(N(CH3)2) + BH3 → SiH(CH3)2(N(CH3)2) + BH2CH3", "ωB97M-V": 32.5, "PW6B95-D3(BJ)": 24.3, "PBE0-D3(BJ)": 19.1, "r²SCAN-D4": 23.5}, {"member": "Si(CH3)4 + BH3 → SiH(CH3)3 + BH2CH3", "ωB97M-V": 49.5, "PW6B95-D3(BJ)": 41.3, "PBE0-D3(BJ)": 34.2, "r²SCAN-D4": 39.5}, {"member": "SiCl(CH3)3 + BH3 → SiHCl(CH3)2 + BH2CH3", "ωB97M-V": 50.7, "PW6B95-D3(BJ)": 38.5, "PBE0-D3(BJ)": 29.5, "r²SCAN-D4": 34.3}, {"member": "SiH(CH3)2(N(CH3)2) + BH3 → SiH2(CH3)(N(CH3)2) + BH2CH3", "note": "Its own record has doubts.", "ωB97M-V": 32.4, "PW6B95-D3(BJ)": 23.8, "PBE0-D3(BJ)": 18.4, "r²SCAN-D4": 23.0}, {"member": "SiH(CH3)3 + BH3 → SiH2(CH3)2 + BH2CH3", "ωB97M-V": 45.3, "PW6B95-D3(BJ)": 37.2, "PBE0-D3(BJ)": 29.6, "r²SCAN-D4": 35.1}, {"member": "SiH2(CH3)(N(CH3)2) + BH3 → SiH3N(CH3)2 + BH2CH3", "ωB97M-V": 24.6, "PW6B95-D3(BJ)": 15.1, "PBE0-D3(BJ)": 7.9, "r²SCAN-D4": 12.2}, {"member": "SiH2(CH3)2 + BH3 → SiH3CH3 + BH2CH3", "ωB97M-V": 48.5, "PW6B95-D3(BJ)": 39.1, "PBE0-D3(BJ)": 31.1, "r²SCAN-D4": 36.5}, {"member": "SiH2ClCH3 + BH3 → SiH3Cl + BH2CH3", "ωB97M-V": 53.7, "PW6B95-D3(BJ)": 39.9, "PBE0-D3(BJ)": 30.6, "r²SCAN-D4": 35.7}, {"member": "SiHCl(CH3)2 + BH3 → SiH2ClCH3 + BH2CH3", "ωB97M-V": 51.2, "PW6B95-D3(BJ)": 38.2, "PBE0-D3(BJ)": 29.1, "r²SCAN-D4": 34.2}, {"member": "Sn(CH3)4 + BH3 → SnH(CH3)3 + BH2CH3", "ωB97M-V": 15.9, "PW6B95-D3(BJ)": 10.3, "PBE0-D3(BJ)": 4.7, "r²SCAN-D4": 5.4}, {"member": "SnH(CH3)3 + BH3 → SnH2(CH3)2 + BH2CH3", "ωB97M-V": 22.1, "PW6B95-D3(BJ)": 15.9, "PBE0-D3(BJ)": 10.2, "r²SCAN-D4": 11.1}, {"member": "SnH2(CH3)2 + BH3 → SnH3(CH3) + BH2CH3", "ωB97M-V": 27.2, "PW6B95-D3(BJ)": 20.4, "PBE0-D3(BJ)": 14.5, "r²SCAN-D4": 16.2}, {"member": "SnH3(CH3) + BH3 → SnH4 + BH2CH3", "ωB97M-V": 35.7, "PW6B95-D3(BJ)": 28.5, "PBE0-D3(BJ)": 22.4, "r²SCAN-D4": 24.3}, {"member": "TaH(CH3)2Cl2 + BH3 → TaH2(CH3)Cl2 + BH2CH3", "note": "Its own record has doubts.", "ωB97M-V": -107.1, "PW6B95-D3(BJ)": -119.7, "PBE0-D3(BJ)": -124.1, "r²SCAN-D4": -114.1}, {"member": "Ti(CH3)2Cp2 + BH3 → TiH(CH3)Cp2 + BH2CH3 (Cp is cyclopentadienyl, C5H5)", "note": "Its own record has doubts.", "ωB97M-V": -5.0, "PW6B95-D3(BJ)": -13.0, "PBE0-D3(BJ)": -14.2, "r²SCAN-D4": -12.2}, {"member": "Ti(CH3)Cl3 + BH3 → TiHCl3 + BH2CH3", "note": "Its own record has doubts.", "ωB97M-V": 4.1, "PW6B95-D3(BJ)": -0.6, "PBE0-D3(BJ)": -0.4, "r²SCAN-D4": -0.3}, {"member": "W(CH3)6 + BH3 → WH(CH3)5 + BH2CH3", "note": "Its own record has doubts.", "ωB97M-V": -9.1, "PW6B95-D3(BJ)": -11.8, "PBE0-D3(BJ)": -15.3, "r²SCAN-D4": -14.8}], "agreement": {"margin": 4.0, "all methods": {"on_each_member's_sign": {"agree": 26, "disagree": 0, "too_close_to_tell": 3}, "on_each_pair's_order": {"agree": 357, "disagree": 2, "too_close_to_tell": 47}}, "PBE0-D3(BJ) against ωB97M-V": {"on_each_member's_sign": {"agree": 26, "disagree": 0, "too_close_to_tell": 3}, "on_each_pair's_order": {"agree": 363, "disagree": 2, "too_close_to_tell": 41}, "mean_difference": -13.4, "mean_absolute_difference_as_percent_of_the_mean_size": 34.2, "mean_absolute_difference_in_changes_between_members_as_percent_of_their_mean_size": 14.9}, "r²SCAN-D4 against ωB97M-V": {"on_each_member's_sign": {"agree": 26, "disagree": 0, "too_close_to_tell": 3}, "on_each_pair's_order": {"agree": 363, "disagree": 2, "too_close_to_tell": 41}, "mean_difference": -11.7, "mean_absolute_difference_as_percent_of_the_mean_size": 30.0, "mean_absolute_difference_in_changes_between_members_as_percent_of_their_mean_size": 18.1}, "PW6B95-D3(BJ) against ωB97M-V": {"on_each_member's_sign": {"agree": 24, "disagree": 0, "too_close_to_tell": 3}, "on_each_pair's_order": {"agree": 318, "disagree": 0, "too_close_to_tell": 33}, "mean_difference": -7.65, "mean_absolute_difference_as_percent_of_the_mean_size": 20.5, "mean_absolute_difference_in_changes_between_members_as_percent_of_their_mean_size": 9.3}}}]}